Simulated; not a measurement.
{"series": "The size of vanadium on a site of Hf in crystals with a gap, at the charge -1", "what_changes": "the host", "about": "These values are gathered from the members' own records, and the series may have further members that aren't given here. A pair of members is compared in the methods that have both. The methods disagree on it if two put it in opposite orders, each by more than any stated margin, and it's otherwise too close to tell if one is within that margin. Signs are counted likewise. A percentage is null where the mean size is within the margin. Agreement between methods doesn't show that they're right.", "quantities": [{"quantity": "the relaxation volume with the Fermi level tied to the valence band's edge, in Å³", "methods_and_checks": ["Plane-wave PAW DFT, from supercells' stresses, with each method on its own lattice. Against measurements, and as a share of their mean size, HSE06 missed the volumes of 12 dopants in Si, Ge, GaAs and diamond by 20% on average, the pressure shifts of 16 levels in Si, Ge, GaAs and InP by 19%, and the traceless dipoles of 6 defects in Si and diamond by 26%, with every clear sign right. Most of those levels' shifts are largely the band's own. No other host was checked, and so no oxide or nitride."], "members": [{"member": "monoclinic HfO2", "HSE06": -2.9, "DD-r²SCAN": -1.9, "r²SCAN": -2.2}, {"member": "zircon-type HfSiO4", "HSE06": -2.0, "DD-r²SCAN": -2.1, "r²SCAN": -1.9}], "agreement": {"margin": 0.7, "all methods": {"on_each_member's_sign": {"agree": 2, "disagree": 0}, "on_each_pair's_order": {"agree": 0, "disagree": 0, "too_close_to_tell": 1}}, "DD-r²SCAN against HSE06": {"on_each_member's_sign": {"agree": 2, "disagree": 0}, "on_each_pair's_order": {"agree": 0, "disagree": 0, "too_close_to_tell": 1}, "mean_difference": 0.45, "mean_absolute_difference_as_percent_of_the_mean_size": 22.4, "mean_absolute_difference_in_changes_between_members_as_percent_of_their_mean_size": 122.2}, "r²SCAN against HSE06": {"on_each_member's_sign": {"agree": 2, "disagree": 0}, "on_each_pair's_order": {"agree": 0, "disagree": 0, "too_close_to_tell": 1}, "mean_difference": 0.4, "mean_absolute_difference_as_percent_of_the_mean_size": 16.3, "mean_absolute_difference_in_changes_between_members_as_percent_of_their_mean_size": 66.7}}}]}